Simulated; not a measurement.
{"formula": "La2Mn12P7", "space_group": "P-6", "property": "magnetic ground state among collinear orders", "method": {"name": "r²SCAN", "program": "dft", "known_error": "On metals of V to Ni other than oxides and halides in our tests, it told rightly whether a magnet has a net moment or is an antiferromagnet in 82 of 96, made strong magnets' net moments 14% too large on average, and gave moments to 13 of 22 that have no magnetic order. Its competing phases and elements may have used any of our builds. Put on one zero, their energies agreed within 0.13 meV per atom in nine of ten, but about one magnetic run in fifty ended in another state."}, "notes": ["The moments are spins alone, and a site's is that within a sphere whose radius is about 0.4 of its atom's shortest bond.", "A label such as Mn1 counts that element's sites, in the structure's order.", "Plain r²SCAN's moments in the antiferromagnetic metals that we tested were about right where the measured ones are large, but 1 to 2 μB too high where those are about 2 μB or less. Plain r²SCAN also gives moments, small or large, to many metals that have no magnetic order.", "r²SCAN's large moments on Mn made several metals' volumes over 5% too large in our tests."], "caution": "Some of these results are doubtful; see the notes after them.", "values": {"magnetic_order": "antiferromagnetic", "kind_of_order_is_decided_in_this_method": true, "net_moment_μB_per_formula_unit": 0.0, "site_moments_μB": {"Mn1": [3.31, -3.31], "Mn2": [2.98, -2.98, 2.93, -2.93], "Mn3": [3.13, -3.13, 3.1, -3.1], "Mn4": [3.84, -3.84, 3.8, -3.8], "P1": [0.06, -0.06]}, "list_of_orders": [{"order": "the ground state's order (spins opposed in all of the Mn1–Mn2 pairs at 2.70 Å, none of the Mn2–Mn3 pairs at 2.74 Å and 1/3 of the Mn1–Mn3 pairs at 2.78 Å)", "energy_meV_per_magnetic_atom": -182}, {"order": "spins opposed in all of the Mn1–Mn2 pairs at 2.70 Å, none of the Mn2–Mn3 pairs at 2.74 Å and all of the Mn1–Mn3 pairs at 2.78 Å", "energy_meV_per_magnetic_atom": -159}, {"order": "spins opposed in none of the Mn1–Mn2 pairs at 2.70 Å, all of the Mn2–Mn3 pairs at 2.74 Å and all of the Mn1–Mn3 pairs at 2.78 Å", "energy_meV_per_magnetic_atom": -138}, {"order": "parallel spins", "energy_meV_per_magnetic_atom": 0}]}, "structure": {"cell": {"a": 9.817, "c": 3.789}, "sites": [["La", "1a", 0, 0, 0], ["La", "1d", "1/3", "2/3", 0.5], ["Mn", "3j", 0.097, 0.3826, 0], ["Mn", "3j", 0.3947, 0.2155, 0], ["Mn", "3k", 0.0478, 0.7624, 0.5], ["Mn", "3k", 0.5416, 0.1087, 0.5], ["P", "1e", "2/3", "1/3", 0], ["P", "3j", 0.0763, 0.6224, 0], ["P", "3k", 0.2571, 0.0447, 0.5]], "relaxed_in": "r²SCAN", "starting_structure": "a guess, made by putting other elements into another crystal's structure, and relaxing or resizing it with learned potentials"}, "ground_state": {"method": "r²SCAN", "program": "dft", "energy_above_hull_meV_per_atom": 24}, "notes_on_the_results": {"notes": ["By their coarse meshes of k-points, the list's energies can be several meV off.", "Spins are opposed in all of the Mn1–Mn2 pairs at 2.70 Å and in none of the Mn2–Mn3 pairs at 2.74 Å.", "This is the lowest state found from 98 collinear starts. The list's distances and energies, per Mn, are from rougher runs with fewer k-points, on one structure close to the final one. With the two compared states relaxed and with the full k-points, this state lies 144 meV per Mn below parallel spins. The list leaves out further states, from −110 up.", "By our own fit to the orders' energies, the couplings compete. So a non-collinear order, which this search leaves out, may be lower.", "In its magnetic order, a distortion strains the crystal by up to 0.3% and shifts atoms by up to 0.03 Å, which is averaged out in the structure that is given."]}}